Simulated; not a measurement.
{"material": "P-4m2 AlInAs₂(001) [zincblende (100)] on Fm-3m NiO(100)", "family": "junctions of semiconductors and insulators", "design": {"substrate": "NiO", "film": "AlInAs2", "fit": 1}, "method": "One abrupt interface between two stoichiometric slabs in vacuum, at 0 K, with the film strained to the substrate. Indices are on the axes of each space group's standard setting. Each crystal was relaxed beforehand in r²SCAN+rVV10 in VASP. The learned potential PET-MAD ranked its faces and endings, and with D3 chose the arrangement, and but for magnetic metals and some other magnets set the film's thinning and inner displacements and each slab's far face, which DFT holds as they are. r²SCAN+rVV10 in our DFT code (PAW, 480 eV, dipole correction) relaxed up to 6 Å on each side of the interface, and the same atoms of each slab alone, for up to three pairs of endings. The values are those of the pair with the highest work of separation less the cost of its two cuts, which is the potential's less what the bare slabs gain in DFT. Band edges are those of the unstrained bulk crystals in HSE06, plus any spin–orbit shift from r²SCAN in VASP, lined up by the atoms' potentials in each slab's middle, and followed to the interface along any field there.", "check_against_measurements": {"summary": "The valence offsets were compared with published measurements on 103 pairs, whatever face was measured, and the conduction offsets on 40, many of them derived from measured gaps. They were 0.91 and 0.93 eV off (root mean square). Half of the valence offsets were within 0.38 eV, but 19 missed by over 1 eV, and the worst by 3.9 eV. Sorted afterwards, those with a face that is said to be made neutral by a partly filled plane, or with a warning of a field, did no better than predicting no change, and those with a gap of over 6 eV were about 1.2 eV off. The work and the dipole are unchecked. About a fifth of the library was added after this comparison: most of its magnets, ordered alloys and semimetals, every crystal of over 24 atoms, and those with Pr, Nd or a noble gas.", "properties": {"valence offset": {"bar": "missed, with a mean error in a change of 0.92 eV, against a bar of 0.35 and 1.76 for predicting no change", "least_change_taken_as_resolved": "0.95 eV"}, "conduction offset": {"bar": "missed, with a mean error in a change of 0.70 eV, against a bar of 0.35 and 1.42 for predicting no change", "least_change_taken_as_resolved": "0.95 eV"}}}, "warnings": ["HSE06 can miss a magnet's gap by over 1 eV. It makes those of iron(III)'s and chromium(III)'s oxides too wide, and those of manganese(II)'s compounds too narrow.", "Under this face, AlInAs₂'s ordered cell has planes with unlike shares of In and Al, where a random alloy's are alike. So its bare levels and the values belong to this ordering and ending, and needn't be the alloy's.", "AlInAs₂ is a small ordered cell, which stands for a crystal whose mixed atoms are usually disordered. Its gap and band edges may differ from a random one's by a few tenths of an eV.", "Nothing tests how far the two crystals would react in time, or whether this interface could be grown. Other faces, endings or oxygen contents can give very different values."], "caution": "Some of these results are doubtful; see the notes after them.", "substrate": {"formula": "NiO", "space_group": "Fm-3m", "lattice_lengths_A": [4.149, 4.149, 4.149], "face": "(100)", "cells_in_the_ending": 1, "outer_planes_before_relaxing": "Ni₂O₂, Ni₂O₂ at 2.1 Å", "on_the_relaxed_bare_face": "each element's outermost atom lies at a depth of 0.0 Å for O and 0.0 Å for Ni", "space_group_note": "The group is that without the spins. The cell was relaxed in a magnetic order of lower symmetry.", "hse06_gap_eV": 4.63, "r2scan_rvv10_gap_without_spin_orbit_coupling_eV": 2.4, "spin_orbit_coupling_included": false, "bare_ionisation_energy_eV": 6.06, "bare_electron_affinity_eV": 1.43}, "film": {"formula": "AlInAs2", "space_group": "P-4m2", "lattice_lengths_A": [4.14, 4.14, 5.898], "face": "(001)", "cells_in_the_ending": 2, "outer_planes_before_relaxing": "In, As₂ at 1.6 Å, Al₂ at 2.9 Å", "on_the_relaxed_bare_face": "each element's outermost atom lies at a depth of 0.0 Å for In, 0.3 Å for As and 1.7 Å for Al", "note": "The lattice lengths are the unstrained crystal's, and the bare levels the strained film's.", "hse06_gap_eV": 1.4, "r2scan_rvv10_gap_without_spin_orbit_coupling_eV": 1.22, "spin_orbit_coupling_included": true, "bare_ionisation_energy_eV": 4.91, "bare_electron_affinity_eV": 3.52}, "fit": "2 cells of AlInAs₂(001) on 2 of NiO(100), with [110] along [01-1], in 34.4 Å² and 104 atoms; the film is strained by +0.3% and +0.1% in the plane and −0.2% along its normal", "values": {"valence_offset_eV": 1.49, "conduction_offset_eV": -1.74, "work_of_separation_J_per_m2": 1.0, "shortest_distance_across_A": 2.22, "interface_dipole_eV": 0.34, "alignment": "straddling (type I), with the lower conduction edge in AlInAs₂ and the higher valence edge in AlInAs₂"}, "standard_errors": {}, "definitions": {"valence_offset_eV": "The film's valence edge less the substrate's.", "conduction_offset_eV": "The film's conduction edge less the substrate's.", "work_of_separation_J_per_m2": "The energy to part the interface into two relaxed slabs, with the film still strained.", "shortest_distance_across_A": "The shortest distance between an atom of the substrate and one of the film.", "interface_dipole_eV": "How far joining raises the film's levels against the substrate's, from where a common vacuum level puts them."}, "search": ["the learned potential PET-MAD, with D3's dispersion, relaxed 32 placings, and has a work of separation of 0.74 J/m² for this one", "NiO ends, before relaxing and in one cell of its face, in Ni₂O₂, Ni₂O₂ at 2.1 Å", "AlInAs₂(001) is made neutral by a partly filled outer plane, and ends, before relaxing and in 2 cells of its face, in In, As₂ at 1.6 Å, Al₂ at 2.9 Å", "AlInAs₂'s indices are on its ordered cell's axes, and its (001) is the (100) face of its parent zincblende", "the potential has no spin, and was given Mg in place of Ni"], "other_endings": [], "bonding": "shortest distance across 2.22 Å (In–O, the film's atom first); contacts within 1.17 times their covalent radii and 0.7 Å of both atoms' shortest: In–O 2.9 per nm² at 2.22 Å, As–Ni 5.8 per nm² at 2.76–2.77 Å", "magnetism": ["bulk NiO is antiferromagnetic, with 1.6 µB on Ni, which came lowest from 3 collinear starts in VASP's r²SCAN before it was relaxed, by 170 meV for each magnetic atom; longer and non-collinear orders weren't tried, and the real crystal's may differ", "in our DFT code's spheres, which differ from VASP's, its magnetic atoms nearest the interface have 1.5 µB on Ni, against 1.6 µB on Ni at the bare face; inside the slab they have 1.6 µB on Ni", "NiO's cells are counted as magnetic ones, and its slab's moments needn't cancel", "with spins started as in the bulk, the joined cell has 0.0 µB, and its parts 0.0"], "moments_of_the_structures_atoms_bohr_magnetons": [1.56, 0.06, -1.56, -0.06, 1.58, -0.03, -1.58, 0.03, 1.56, -0.0, -1.56, 0.0, 1.57, -0.0, -1.57, 0.0, 1.57, -0.0, -1.57, 0.0, 1.57, 0.0, -1.57, 0.0, 1.56, -0.01, -1.57, 0.01, 1.56, 0.01, -1.56, -0.05, 1.54, -0.06, -1.52, 0.06, 1.56, 0.06, -1.56, -0.06, 1.58, -0.03, -1.58, 0.03, 1.56, -0.0, -1.56, 0.0, 1.57, -0.0, -1.57, 0.0, 1.57, 0.0, -1.57, 0.0, 1.57, -0.0, -1.57, -0.0, 1.57, -0.01, -1.56, -0.01, 1.56, 0.05, -1.57, -0.0, 1.52, -0.03, -1.54, 0.06, -0.0, 0.0, 0.0, -0.0, 0.0, 0.0, -0.0, 0.0, -0.0, -0.0, 0.0, -0.0, -0.0, 0.0, -0.0, 0.0, -0.0, -0.0, 0.0, -0.0, 0.0, 0.0, -0.0, 0.0, -0.0, -0.0, 0.0, -0.0, 0.0, 0.02, -0.02, -0.0], "structure": {"cell_A": [[0.0, 5.862, 0.0], [-5.873, 0.0, 0.0], [0.0, 0.0, 53.76]], "symbols": "Ni O Ni O Ni O Ni O Ni O Ni O Ni O Ni O Ni O Ni O Ni O Ni O Ni O Ni O Ni O Ni O Ni O Ni O Ni O Ni O Ni O Ni O Ni O Ni O Ni O Ni O Ni O Ni O Ni O Ni O Ni O Ni O Ni O Ni O Ni O Ni O In As As Al Al As As In In As As Al Al As As In In As As Al Al As As In In As As Al Al As As In", "substrate_atoms": 72, "positions_from_the_learned_potential_A": [[-2.94, 5.84, 6.64], [-1.47, 1.44, 6.63], [-2.94, 2.91, 6.64], [-1.47, 4.37, 6.63], [-1.47, 1.44, 8.74], [-2.94, 2.91, 8.76], [-1.47, 4.37, 8.74], [-2.94, 5.84, 8.76], [-2.94, 2.91, 10.84], [-1.47, 4.37, 10.86], [-2.94, 5.84, 10.84], [-1.47, 1.44, 10.86], [-1.47, 4.37, 12.95], [-2.94, 5.84, 12.95], [-1.47, 1.44, 12.95], [-2.94, 2.91, 12.95], [-2.94, 5.84, 15.03], [-1.47, 1.45, 15.03], [-2.94, 2.91, 15.03], [-1.47, 4.38, 15.03], [-1.47, 1.45, 17.1], [-2.94, 2.92, 17.1], [-1.47, 4.38, 17.1], [-2.94, 5.85, 17.1], [-2.94, 2.91, 19.21], [-1.47, 4.38, 19.19], [-2.94, 5.85, 19.22], [-1.47, 1.45, 19.19], [-1.47, 4.38, 21.3], [-2.95, 5.86, 21.29], [-1.47, 1.45, 21.32], [-2.95, 2.9, 21.29], [-2.9, 5.81, 23.52], [-1.47, 1.45, 23.38], [-2.9, 2.94, 23.37], [-1.46, 4.38, 23.33], [-0.0, 5.84, 6.64], [-4.41, 1.44, 6.63], [-0.0, 2.91, 6.64], [-4.41, 4.37, 6.63], [-4.41, 1.44, 8.74], [-0.0, 2.91, 8.76], [-4.41, 4.37, 8.74], [-0.0, 5.84, 8.76], [-0.0, 2.91, 10.84], [-4.41, 4.37, 10.86], [-0.0, 5.84, 10.84], [-4.41, 1.44, 10.86], [-4.4, 4.37, 12.95], [-5.87, 5.84, 12.95], [-4.4, 1.44, 12.95], [-5.87, 2.91, 12.95], [-5.87, 5.84, 15.03], [-4.4, 1.45, 15.03], [-5.87, 2.91, 15.03], [-4.4, 4.38, 15.03], [-4.4, 1.45, 17.1], [-5.87, 2.92, 17.1], [-4.4, 4.38, 17.1], [-5.87, 5.85, 17.1], [-5.87, 2.91, 19.22], [-4.4, 4.38, 19.19], [-5.87, 5.85, 19.21], [-4.4, 1.45, 19.18], [-4.4, 4.38, 21.32], [-5.86, 5.86, 21.29], [-4.4, 1.45, 21.31], [-5.86, 2.9, 21.29], [-0.03, 5.82, 23.37], [-4.4, 1.45, 23.59], [-0.03, 2.95, 23.52], [-4.4, 4.38, 23.38], [-1.47, 4.38, 47.13], [-3.21, 2.64, 46.93], [-5.59, 0.26, 46.93], [-4.4, 4.38, 45.51], [-1.47, 1.45, 45.51], [-2.92, 5.83, 44.14], [-0.01, 2.93, 44.14], [-1.46, 4.38, 42.54], [-4.4, 1.45, 42.54], [-2.93, 2.91, 40.95], [-5.87, 5.84, 40.95], [-4.4, 4.38, 39.6], [-1.46, 1.45, 39.6], [-2.93, 5.84, 38.26], [-5.87, 2.91, 38.26], [-1.46, 4.38, 36.66], [-4.4, 1.45, 36.66], [-2.93, 2.91, 35.06], [-5.87, 5.84, 35.06], [-4.4, 4.38, 33.71], [-1.46, 1.45, 33.71], [-2.93, 5.84, 32.37], [-5.87, 2.91, 32.37], [-1.46, 4.38, 30.77], [-4.4, 1.45, 30.77], [-2.95, 2.89, 29.18], [-5.85, 5.86, 29.17], [-4.4, 4.38, 27.83], [-1.46, 1.45, 27.83], [-2.66, 5.57, 26.42], [-0.27, 3.19, 26.42], [-4.4, 1.45, 25.99]], "relaxed_positions_A": [[-2.94, 5.84, 6.64], [-1.47, 1.44, 6.63], [-2.94, 2.91, 6.64], [-1.47, 4.37, 6.63], [-1.47, 1.44, 8.74], [-2.94, 2.91, 8.76], [-1.47, 4.37, 8.74], [-2.94, 5.84, 8.76], [-2.94, 2.91, 10.84], [-1.47, 4.37, 10.86], [-2.94, 5.84, 10.84], [-1.47, 1.44, 10.86], [-1.47, 4.37, 12.95], [-2.94, 5.84, 12.95], [-1.47, 1.44, 12.95], [-2.94, 2.91, 12.95], [-2.94, 5.84, 15.03], [-1.47, 1.45, 15.03], [-2.94, 2.91, 15.03], [-1.47, 4.38, 15.03], [-1.47, 1.45, 17.1], [-2.94, 2.92, 17.1], [-1.47, 4.38, 17.1], [-2.94, 5.85, 17.1], [-2.94, 2.92, 19.18], [-1.47, 4.38, 19.18], [-2.94, 5.85, 19.2], [-1.47, 1.45, 19.18], [-1.47, 4.39, 21.24], [-2.95, 5.86, 21.29], [-1.47, 1.46, 21.29], [-2.95, 2.9, 21.27], [-2.89, 5.81, 23.45], [-1.47, 1.46, 23.31], [-2.9, 2.97, 23.3], [-1.47, 4.39, 23.23], [-0.0, 5.84, 6.64], [-4.41, 1.44, 6.63], [-0.0, 2.91, 6.64], [-4.41, 4.37, 6.63], [-4.41, 1.44, 8.74], [-0.0, 2.91, 8.76], [-4.41, 4.37, 8.74], [-0.0, 5.84, 8.76], [-0.0, 2.91, 10.84], [-4.41, 4.37, 10.86], [-0.0, 5.84, 10.84], [-4.41, 1.44, 10.86], [-4.4, 4.37, 12.95], [-5.87, 5.84, 12.95], [-4.4, 1.44, 12.95], [-5.87, 2.91, 12.95], [-5.87, 5.84, 15.03], [-4.4, 1.45, 15.03], [-5.87, 2.91, 15.03], [-4.4, 4.38, 15.03], [-4.4, 1.45, 17.1], [-5.87, 2.92, 17.1], [-4.4, 4.38, 17.1], [-5.87, 5.85, 17.1], [-5.87, 2.91, 19.2], [-4.4, 4.38, 19.18], [-5.87, 5.85, 19.18], [-4.4, 1.45, 19.19], [-4.4, 4.39, 21.28], [-5.86, 5.86, 21.27], [-4.4, 1.46, 21.29], [-5.86, 2.91, 21.29], [-0.04, 5.82, 23.3], [-4.4, 1.46, 23.45], [-0.04, 2.97, 23.45], [-4.4, 4.39, 23.31], [-1.46, 4.39, 46.94], [-3.21, 2.65, 46.73], [-5.59, 0.27, 46.74], [-4.4, 4.39, 45.31], [-1.46, 1.46, 45.32], [-2.92, 5.84, 43.95], [-0.0, 2.93, 43.94], [-1.46, 4.38, 42.35], [-4.4, 1.45, 42.35], [-2.93, 2.92, 40.75], [-5.87, 5.85, 40.75], [-4.4, 4.38, 39.41], [-1.46, 1.45, 39.41], [-2.93, 5.85, 38.06], [-5.87, 2.92, 38.06], [-1.46, 4.38, 36.47], [-4.4, 1.45, 36.47], [-2.93, 2.92, 34.87], [-5.87, 5.85, 34.87], [-4.4, 4.38, 33.52], [-1.46, 1.45, 33.52], [-2.93, 5.85, 32.18], [-5.87, 2.92, 32.18], [-1.46, 4.38, 30.58], [-4.4, 1.45, 30.58], [-2.94, 2.91, 28.99], [-5.86, 5.86, 28.99], [-4.4, 4.38, 27.62], [-1.46, 1.45, 27.61], [-2.66, 5.58, 26.2], [-0.26, 3.19, 26.2], [-4.4, 1.45, 25.67]], "largest_force_eV_per_A": 0.078}, "notes_on_the_results": {"known_limit": "Our DFT code often warns that a k-mesh, which is shifted off Γ, lacks the crystal's symmetry. For 107 bulk crystals with that warning, the HSE06 gaps were within 0.1 eV of VASP's. Its effect on the slabs is untested. ", "warnings": ["AlInAs₂'s bare levels, and so the dipole, are those of its partly filled plane, and may be far from a real surface's. So may the line-up, where the crystals hardly bond."]}, "run_times": ["structure search with the learned potential PET-MAD and D3 (104 atoms): 121 s on 16 vCPUs (Intel Xeon).", "r²SCAN+rVV10 potentials and edges of a bulk crystal in our DFT code, 2 runs (4 atoms): 4 to 7 s each on 16 vCPUs (AMD EPYC).", "HSE06 band edges of a bulk crystal in our DFT code, 2 runs (4 atoms): 7 to 9 s each on 16 vCPUs (AMD EPYC).", "r²SCAN+rVV10 relaxation of a slab in our DFT code, 3 runs (32 to 104 atoms): 91 to 1,469 s each on 16 vCPUs (AMD EPYC).", "r²SCAN+rVV10 single point of a slab in our DFT code, 3 runs (32 to 104 atoms): 18 to 338 s each on 16 vCPUs (AMD EPYC)."]}